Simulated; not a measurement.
{"reaction": "CuI + SiH3 → Cu + SiH3I", "what": "Abstraction in the gas: SiH3 takes I from Cu.", "about": "One reaction of two uncharged molecules in the gas. The first is a precursor for atomic layer or chemical vapour deposition, a fragment of one or the product of its earlier exchanges, and the other a co-reactant, etchant, by-product or radical that it may meet. Such reactions run where doses overlap, and are only analogues of those on a surface. The reaction was listed by rule, so the same pair may react faster in another way, and its molecules may never have been made. Each is taken as a monomer, though some, such as BH3 and many of Al's, dimerise. Formulas show which atoms are joined, and no multiple bonds.", "method": {"program": "PySCF 2.15.1, in Gaussian basis sets with density fitting. Elements beyond Kr have scalar-relativistic core potentials, and lighter ones no relativity.", "search": "The learned potential OrbMol-v2 searched each molecule's shapes, conformers and spins. It sought the path from random guesses with the bonds half made, and by drawing the free molecules together, and followed each saddle down on both sides. Isomers of one complex are taken to interconvert freely.", "structures": "The lowest few forms of each molecule and the lowest path's saddles were relaxed in ωB97X-D3(BJ), in def2-TZVP with def2-SVP on C and H. So were that path's intermediates, and the reactants' complex and the deepest one where the potential binds them by over 34 kJ/mol, in one whole spin. That functional also gave the harmonic vibrations (by finite differences), the dipoles, the Mayer bond orders and the Hirshfeld charges, whose free atoms are spherical, spin-restricted Hartree–Fock ones.", "energies": "Single points on those structures in def2-TZVPD, with no counterpoise correction. ωB97M-V is the main method, and each molecule has the spin that is lowest in it. Open shells are unrestricted, and so is a singlet saddle, pair's complex or molecule with a partly filled d shell, where ωB97X-D3(BJ) finds that lower. Those states were tested for stability only in that functional, from which the others start. The d⁰ molecules of Cr, Ru and Os were tested too, unless a doubt says otherwise, but are taken as open shells only where all four functionals prefer that by 8 kJ/mol or more, since exact exchange favours it. Other singlet molecules are restricted and untested. r²SCAN has no exact exchange, and usually puts barriers too low. Spin–orbit coupling is left out, but for the levels of free O, OH and halogen atoms, which are from separate first-order PBE0 runs in our DFT code.", "CCSD(T)": "On restricted Hartree–Fock orbitals with a frozen core, in def2-TZVPP, plus MP2's change on going to def2-QZVPP. It isn't extrapolated to a complete basis. Transition metals' outer s and p shells, and the d shells of Ga to Br and In to I, are correlated in these valence bases with no counterpoise correction, which overbinds their saddles and complexes (by up to 26 kJ/mol, or 39%, in a few tests in MP2).", "thermal_terms": "Ideal gases at 1 bar, of rigid rotors with unscaled harmonic vibrations, each in one conformer. The entropy of modes under about 100 cm⁻¹ is damped by Grimme's formula. All the methods share these terms.", "rates": "Transition-state theory from the free reactants over each saddle, with Eckart's tunnelling. That is in series with their meeting, as hard spheres 5 Å across, and with the products' parting, by detailed balance with such a meeting (or for a single product, with its falling apart at kT/h). They're forward rates, in the limit of high pressure, with any complex in a steady state. An error of 10 kJ/mol changes one eightfold at 300 °C. The shared entropies' error can be tenfold too, and isn't in the spread."}, "known_errors": ["Against measurements on small molecules, ωB97M-V missed three of our five marks. Its reaction enthalpies are off by 7 kJ/mol on average (8%) in 27 cases with no transition metal, which passed, and by 20 (24%) in 14 with one, which missed. Its 16 rates of abstraction are off threefold on average, which passed. Its 12 other rates are off twentyfold, and their changes between like cases by 106%, which missed. The worst are its only two of transition metals: Ti(NMe2)4 with NH3 is ten million times too slow, for no known reason, and Fe(CO)4 with H2, which changes spin, 20,000 times too fast. Its 20 activation energies are off by 7 kJ/mol (42%), which missed. In that order CCSD(T), which lacks that Ti case, is off by 6%, 16%, elevenfold, eightfold and 21%. Four more cases have no calculated rate. Nearly all the rates are of silanes and germanes, and none is of Mo, W, Ru, Rh or Ir, nor of an exchange between centres, a silylation, an addition to an oxo or a transfer of O.", "In 47 random cases with a rate, most of them small, a separate search from other random starts gave one over ten times higher in 1 (2%), by 300,000 times, and over ten times lower in 2.", "DFT refines only the potential's lowest saddle for a stage, unless that fails. "], "molecules": {"CuI": {"spin": "singlet", "reacting_bonds": ["Cu–I 2.37 Å, order 1.04"], "charges_e": ["Cu +0.36"], "dipole_D": 5.15, "symmetry_number": 1}, "SiH3": {"spin": "doublet", "dipole_D": 0.01, "symmetry_number": 3}, "Cu": {"spin": "doublet", "dipole_D": 0.0, "symmetry_number": 1}, "SiH3I": {"spin": "singlet", "reacting_bonds": ["Si–I 2.42 Å, order 1.14"], "charges_e": ["Si +0.28"], "dipole_D": 1.18, "symmetry_number": 3}}, "reaction_enthalpy_at_298_K_kJ_mol": {"ωB97M-V": -36.3, "PW6B95-D3(BJ)": -42.6, "PBE0-D3(BJ)": -40.7, "r²SCAN-D4": -26.2, "CCSD(T)": -31.0, "range": "16.4 kJ/mol, 46% of their mean size", "signs": "agree"}, "of_which_zero_point_kJ_mol": 9.6, "reaction_entropy_at_298_K_J_mol_K": -36.0, "ωB97M-V_reaction_free_energy_at_1_bar_kJ_mol": {"100 °C": -22.8, "200 °C": -19.2, "300 °C": -15.7, "400 °C": -12.3}, "paths": [{"whole_spin": "doublet", "tries": 264, "path": "The lowest found. A lower one may exist.", "stages": [{"saddle_between": "the reactants' complex and the products' complex, by descents in DFT", "imaginary_mode_cm-1": "216i", "enthalpy_over_the_free_reactants_at_298_K_kJ_mol": {"ωB97M-V": -41.7, "PW6B95-D3(BJ)": -56.7, "PBE0-D3(BJ)": -57.2, "r²SCAN-D4": -73.1, "CCSD(T)": -45.5, "range": "31.4 kJ/mol, 57% of their mean size", "signs": "agree"}, "of_which_zero_point_kJ_mol": 7.8, "entropy_at_298_K_J_mol_K": -135.0, "parting": ["Cu–I 2.56 Å, order 0.53"], "forming": ["Si–I 2.64 Å, order 0.72"], "other_bonds_between_the_two": ["Cu–Si 2.44 Å, order 0.59"], "charge_on_the_first_reactants_atoms_e": 0.04, "spin_on_them": 0.77, "structure_Å": "Cu 0.00 0.00 0.00; I 0.37 -0.83 2.39; Si -1.51 0.90 1.70; H -1.95 0.96 3.11; H -1.08 2.28 1.34; H -2.67 0.41 0.92"}], "lowest_complexes_found": [{"what": "the reactants' complex", "enthalpy_over_the_free_reactants_at_298_K_kJ_mol": {"ωB97M-V": -109.3, "PW6B95-D3(BJ)": -116.1, "PBE0-D3(BJ)": -118.4, "r²SCAN-D4": -144.1, "range": "34.8 kJ/mol, 29% of their mean size", "signs": "agree"}, "entropy_at_298_K_J_mol_K": -119.5, "parting": ["Cu–I 2.39 Å, order 1.00"], "forming": ["Si–I 4.00 Å, order 0.11"], "other_bonds_between_the_two": ["Cu–Si 2.31 Å, order 0.77"], "charge_on_the_first_reactants_atoms_e": 0.04, "spin_on_them": 0.59}]}], "rates": {"°C": [100, 200, 300, 400], "log10_rate_constant_cm3_per_molecule_and_s": {"ωB97M-V": [-9.4, -9.4, -9.6, -9.9], "PW6B95-D3(BJ)": [-9.4, -9.3, -9.3, -9.4], "PBE0-D3(BJ)": [-9.4, -9.3, -9.3, -9.4], "r²SCAN-D4": [-9.4, -9.4, -9.4, -9.5], "CCSD(T)": [-9.4, -9.4, -9.5, -9.8], "range": [0.0, 0.1, 0.3, 0.5]}, "ωB97M-V_log10_chance_per_collision": [0.0, -0.1, -0.4, -0.7], "ωB97M-V_limited_at_300_°C_by": "a saddle", "ωB97M-V_tunnelling_factor_at_the_highest_saddle": [1.0, 1.0, 1.0, 1.0]}, "doubts": ["Some of these results are doubtful; see the notes after them."], "notes_on_the_results": {"doubts": ["Its highest saddle lies below the free reactants in electronic energy, where transition-state theory overstates the rate. No barrier was sought on the way into the complex before it."]}, "run_times": ["search over shapes, conformers and spins, with the learned potential OrbMol-v2, 3 runs (2 to 5 atoms): 12 to 15 s each on 4 vCPUs (AMD EPYC).", "ωB97X-D3(BJ) relaxations and vibrations, and single points in four functionals, in PySCF, 2 runs (1 to 2 atoms): 8 to 67 s each on 16 vCPUs (AMD EPYC).", "ωB97X-D3(BJ) relaxations and vibrations, and single points in four functionals, in PySCF, 2 runs (4 to 5 atoms): 22 to 50 s each on 4 vCPUs (AMD EPYC).", "search for a reaction's path, with the learned potential OrbMol-v2, 2 runs (6 atoms): 96 to 153 s each on 16 vCPUs (Intel Xeon).", "ωB97X-D3(BJ) saddle search and vibrations, and single points in four functionals, in PySCF (6 atoms): 641 s on 4 vCPUs (AMD EPYC).", "ωB97X-D3(BJ) relaxation of a complex, its vibrations, and single points in four functionals, in PySCF (6 atoms): 290 s on 4 vCPUs (AMD EPYC).", "CCSD(T) in a triple-zeta basis, and MP2 in that and a quadruple-zeta one, in PySCF (6 atoms): 2,205 s on 8 vCPUs (Intel Xeon).", "CCSD(T) in a triple-zeta basis, and MP2 in that and a quadruple-zeta one, in PySCF, 4 runs (1 to 5 atoms): 16 to 81 s each on 4 vCPUs (AMD EPYC)."]}